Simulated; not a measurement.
{"subject": "Segregation of F to the Σ5 (001) twist boundary of Cu (fcc)", "series": ["Guests at the Σ5 (001) twist boundary of Cu (fcc), in which the guest changes", "F at the grain boundaries of Cu (fcc), in which the boundary changes", "F at the Σ5 (001) twist boundary of fcc metals, in which the host changes"], "method": "Plane-wave PAW r²SCAN, at a cutoff of 570 eV, with no spin–orbit coupling, zero-point energy or entropy. The periodic cell has 150 sites and one guest for every 0.64 nm² of the boundary, 8.0 Å from its images. Its size is fixed, and its second boundary, whose atoms are held, is 14.6 Å away. The learned potential PET-MAD proposed forms at the boundary from 88 starts. r²SCAN relaxed 17 of those forms, mostly the likeliest to be lowest. The perfect crystal, in a cell of 108 sites, was searched likewise. The starts had the guest both on sites and in holes, and an atom that it replaces goes to the perfect crystal. The boundary has more symmetry than the whole cell, so some of the forms that were relaxed may be near copies. Only the lowest of any that match is listed. A guest beside a vacancy wasn't tried, and a large one may lie lower there. Relaxations ran to 0.015 eV/Å, looser than the program's default, on 6 k-points with a Gaussian smearing of 0.25 eV. Each energy is a single point on 33 k-points, at a smearing of 0.15 eV, with a search for lower electronic states, extrapolated to no smearing. In those the program solves a few k-points and interpolates to the rest, which isn't its default, and the search's trials take a coarser mesh. The other cells' meshes are about as dense. The other methods are such single points on r²SCAN's lowest structures, scaled to their own volume of Cu: PBEsol (510 eV, lengths × 0.9964) and RPBE (510 eV, lengths × 1.0269). Neighbours are an element's atoms up to 1.25 times as far as its nearest. A segregation energy is a form's energy less that of the guest's lowest form in the perfect crystal, so a negative one means that the boundary binds it. Whether the guest would dissolve or precipitate isn't tested.", "known_errors": "In our tests on 14 cases in metals, twice the area moved the lowest segregation energy by 0.04 eV on average (6% of the mean size, and at most 0.20 eV), and the change in the work of separation by 0.05 eV on average (5% of the mean size, and at most 0.39 eV). Harder searches on other potentials found a form over 0.05 eV lower, in the bulk or at the boundary, in none of 40 random cases, and on the faces in 1 of 40.", "lab_check": "This sort missed its lab check, of segregation energies in metals. Differences between guests' enthalpies in one metal were off by 0.43 eV, or 139% of their measured size. The median of three of our higher-energy boundaries stood for a polycrystal. Ours is the lowest site's energy at 0 K, while a measurement is made hot, and averages over many sites.", "clean_boundary": {"method": "r²SCAN", "crystal": "fcc", "sigma": 5, "disorientation_deg": 36.87, "energy_J_m2": 0.824, "excess_volume_A": 0.3, "work_of_separation_J_m2": 2.66, "roomiest_hole_radius_A": 1.87, "roomiest_hole_radius_in_the_bulk_A": 1.79, "repeat_in_coincidence_cells": 1, "found_by": "A search of 11,328 trials on interatomic potentials, ranked by the learned PET-MAD, varied the grains' slide, the boundary's number of atoms and its repeat, at the crystal's composition. r²SCAN relaxed the lowest candidates, and this is the lowest of those that ended soundly, or the simplest that ties with it. Another form lies within 3% of its energy."}, "in_the_perfect_crystal": [{"form": "in place of Cu", "r²SCAN": {"site_without_the_guest": {"neighbours": "12 Cu at a mean 2.53 Å", "Voronoi_volume_A3": 11.4}, "guest_off_that_site_A": 0.41, "guest_to_neighbours_A": {"Cu": [2.27, 2.3, 2.31, 2.34, 2.56, 2.56, 2.62, 2.62, 2.81, 2.83, 2.84]}, "guest_Voronoi_volume_A3": 11.7, "largest_move_of_the_host_A": 0.05, "guest_Bader_charge_e": -0.75}}, {"form": "interstitial", "r²SCAN": {"nearest_site_of_the_clean_cell_A": 1.54, "guest_to_neighbours_A": {"Cu": [1.92, 1.92, 1.93, 1.93]}, "guest_Voronoi_volume_A3": 9.8, "largest_move_of_the_host_A": 0.38, "guest_Bader_charge_e": -0.76, "above_the_lowest_eV": 0.9}}], "at_the_boundary": [{"form": "in place of Cu, 0.6 Å from the plane", "r²SCAN": {"site_without_the_guest": {"neighbours": "10 Cu at a mean 2.50 Å", "Voronoi_volume_A3": 12.2}, "guest_off_that_site_A": 0.67, "guest_to_neighbours_A": {"Cu": [2.02, 2.12, 2.24, 2.3]}, "guest_Voronoi_volume_A3": 12.5, "largest_move_of_the_host_A": 0.2, "guest_Bader_charge_e": -0.76, "segregation_energy_eV": -0.75}}, {"form": "in place of Cu, 0.9 Å from the plane", "r²SCAN": {"site_without_the_guest": {"neighbours": "10 Cu at a mean 2.51 Å", "Voronoi_volume_A3": 12.2}, "guest_off_that_site_A": 0.62, "guest_to_neighbours_A": {"Cu": [2.04, 2.18, 2.3, 2.34]}, "guest_Voronoi_volume_A3": 12.1, "largest_move_of_the_host_A": 0.18, "guest_Bader_charge_e": -0.77, "segregation_energy_eV": -0.74}}, {"form": "in place of Cu, 0.5 Å from the plane (the roomiest site)", "r²SCAN": {"site_without_the_guest": {"neighbours": "12 Cu at a mean 2.62 Å", "Voronoi_volume_A3": 13.0}, "guest_off_that_site_A": 0.82, "guest_to_neighbours_A": {"Cu": [2.1, 2.12, 2.28, 2.33]}, "guest_Voronoi_volume_A3": 13.3, "largest_move_of_the_host_A": 0.19, "guest_Bader_charge_e": -0.76, "segregation_energy_eV": -0.36}}, {"form": "in place of Cu, 2.9 Å from the plane (the tightest site)", "r²SCAN": {"site_without_the_guest": {"neighbours": "12 Cu at a mean 2.52 Å", "Voronoi_volume_A3": 11.3}, "guest_off_that_site_A": 0.43, "guest_to_neighbours_A": {"Cu": [2.25, 2.25, 2.25, 2.26, 2.65, 2.65, 2.66, 2.66]}, "guest_Voronoi_volume_A3": 11.5, "largest_move_of_the_host_A": 0.07, "guest_Bader_charge_e": -0.75, "segregation_energy_eV": -0.07}}], "lowest_form": {"segregation_energy_eV": {"r²SCAN": -0.75, "PBEsol": -0.69, "RPBE": -0.64}, "agreement": "The methods agree on the sign. In r²SCAN, PBEsol and RPBE the boundary binds the guest. They span 0.11 eV, or 15% of the largest."}, "cohesion": {"method": "The cell is parted at the weakest cut that was found for the clean boundary (others may be as weak) by 13 Å of vacuum, with a dipole correction, and relaxed. The change in the work of separation is the guest's energy on the faces less that in its lowest form at the boundary (Rice and Wang's measure), so a positive one strengthens it and a negative one embrittles it. This is ideal brittle parting, with no plasticity, and it matters only as far as the guest gathers there. r²SCAN relaxed 3 of the potential's forms on the faces.", "lab_check": "This sort passed its lab check, of the sign of a guest's effect on cohesion in metals. Most of those measurements are loose, and the size of the change is unchecked.", "with_the_guest_in_its_lowest_form_on_or_just_under_either_face": {"form": "added, 1.6 Å beyond the outermost plane of a face", "r²SCAN": {"guest_to_neighbours_A": {"Cu": [1.95, 1.95]}, "largest_move_of_the_host_A": 0.17, "guest_Bader_charge_e": -0.72, "change_in_work_function_eV": 0.48, "segregation_energy_eV": -2.54}, "change_in_work_of_separation_eV_per_guest": {"r²SCAN": -1.78, "PBEsol": -1.92, "RPBE": -1.73}, "at_this_coverage": {"r²SCAN": {"J_m2": -0.45, "percent_of_the_clean_work": -16.8}}, "agreement": "The methods agree on the sign. In r²SCAN, PBEsol and RPBE it lowers the work of separation of the boundary. They span 0.19 eV, or 10% of the largest."}, "with_the_guest_left_where_that_cut_finds_it": {"form": "1.2 Å beyond the outermost plane of a face, with one Cu site left empty 2.3 Å away", "r²SCAN": {"site_without_the_guest": {"neighbours": "8 Cu at a mean 2.51 Å"}, "guest_off_that_site_A": 2.3, "guest_to_neighbours_A": {"Cu": [2.04, 2.08, 2.11]}, "largest_move_of_the_host_A": 0.11, "guest_Bader_charge_e": -0.74, "change_in_work_function_eV": 0.19, "segregation_energy_eV": -2.22}, "change_in_work_of_separation_eV_per_guest": {"r²SCAN": -1.46, "PBEsol": -1.53, "RPBE": -1.43}, "at_this_coverage": {"r²SCAN": {"J_m2": -0.37, "percent_of_the_clean_work": -13.8}}, "agreement": "The methods agree on the sign. In r²SCAN, PBEsol and RPBE it lowers the work of this parting, which isn't the easiest. They span 0.10 eV, or 7% of the largest."}}, "structure": {"about": "The lowest form at the boundary, relaxed in r²SCAN, in Å, from the guest outwards. The boundary is normal to z.", "cell": [[5.654, 5.654, 0.0], [-5.654, 5.654, 0.0], [-2.822, -0.526, 27.417]], "atoms": "F 0.00 0.00 0.00; Cu 0.66 -1.18 -1.50; Cu -0.56 1.38 -1.51; Cu 1.28 1.75 0.58; Cu -2.10 0.75 0.55; Cu -0.41 1.28 2.36; Cu -0.90 -2.70 0.53; Cu -1.54 -1.01 2.27; Cu 2.48 -1.59 0.35; Cu 1.88 0.11 2.31; Cu -0.88 2.98 0.52; Cu -1.68 -2.15 -1.64; Cu 0.76 -2.10 2.28; Cu -2.84 0.07 -1.61; Cu 2.86 0.11 -1.60; Cu 1.81 2.39 -1.63; Cu -1.04 -0.45 -3.33; Cu 1.18 0.67 -3.33; Cu -3.25 -1.59 0.32; Cu 3.57 0.75 0.55; Cu 0.16 -0.43 4.07; Cu 1.28 -3.86 0.56; Cu 1.88 -3.28 -1.62; Cu -2.66 2.43 2.27; Cu 0.74 3.53 2.28; Cu -1.65 3.60 -1.63; Cu 0.07 -2.74 -3.33; Cu -2.17 1.79 -3.38; Cu 2.32 -1.57 -3.39; Cu -3.77 0.10 2.28; Cu 0.07 2.93 -3.38; Cu -0.44 -4.40 -1.39; Cu -2.11 0.70 4.07; Cu 1.30 1.83 4.07; Cu -2.67 -3.23 2.27; Cu 4.10 -0.99 2.29; Cu 0.65 4.55 -1.61; Cu -0.40 -4.36 2.34; Cu -0.97 -2.67 4.07; Cu 2.42 -1.56 4.09; Cu -3.32 -1.58 -3.42; Cu -0.98 2.98 4.09; Cu 3.49 1.78 -3.37; Cu 0.64 -1.02 -5.16; Cu 0.12 5.27 0.56; Cu -0.48 1.23 -5.17; Cu -3.23 -1.56 4.09; Cu 3.56 0.72 4.09; Cu -4.47 0.68 -3.36; Cu 4.62 -0.42 -3.36; Cu 1.31 -3.82 4.08; Cu -1.60 -2.15 -5.16; Cu -2.74 0.11 -5.16; Cu 2.91 0.11 -5.16; Cu 1.78 2.36 -5.16; Cu -0.41 1.27 5.86; Cu -1.54 -0.99 5.87; Cu 1.85 0.14 5.86; Cu 0.72 -2.12 5.87; Cu 1.78 -3.29 -5.15; Cu -1.62 3.51 -5.15; Cu -0.48 -4.41 -5.17; Cu -5.49 -0.43 4.07; Cu 0.72 3.53 5.86; Cu -2.67 2.40 5.87; Cu 0.64 4.64 -5.17; Cu -3.80 0.14 5.86; Cu -1.04 -0.46 -6.95; Cu 1.23 0.67 -6.96; Cu -2.67 -3.25 5.88; Cu 4.11 -0.99 5.86; Cu -0.41 -4.38 5.86; Cu 0.10 -2.72 -6.95; Cu -2.17 1.81 -6.95; Cu 2.35 -1.59 -6.95; Cu 0.09 2.94 -6.95; Cu 0.15 -0.43 7.64; Cu 1.27 1.83 7.65; Cu -2.11 0.70 7.65; Cu 3.48 1.81 -6.96; Cu -0.98 -2.69 7.65; Cu 2.41 -1.55 7.65; Cu -0.98 2.97 7.65; Cu 4.61 -0.45 -6.95; Cu 2.36 4.07 -6.95; Cu -3.25 -1.55 7.66; Cu 3.54 0.70 7.65; Cu 1.23 -4.98 -6.95; Cu 0.67 -1.02 -8.74; Cu -0.46 1.24 -8.74; Cu -4.38 1.83 7.65; Cu -1.59 -2.15 -8.74; Cu -2.72 0.11 -8.75; Cu 2.93 0.11 -8.75; Cu 1.80 2.37 -8.74; Cu -5.51 -0.43 7.64; Cu 1.80 -3.28 -8.74; Cu -0.42 1.24 9.45; Cu 1.81 0.13 9.45; Cu -1.53 -0.99 9.45; Cu 0.69 -2.10 9.45; Cu 4.06 -2.15 -8.74; Cu 0.67 4.63 -8.74; Cu -2.69 2.40 9.39; Cu 0.69 3.55 9.45; Cu -3.84 0.13 9.45; Cu 5.19 1.24 -8.74; Cu -2.69 -3.26 9.39; Cu -0.42 -4.41 9.45; Cu -1.01 -0.45 -10.53; Cu 1.23 0.68 -10.54; Cu -1.53 4.67 9.45; Cu 0.11 -2.71 -10.53; Cu -2.15 1.82 -10.53; Cu 2.37 -1.59 -10.53; Cu 0.11 2.94 -10.52; Cu 3.50 1.82 -10.53; Cu 0.13 -0.43 11.41; Cu 1.28 1.90 11.18; Cu -2.20 0.72 11.19; Cu 4.64 -0.46 -10.53; Cu 2.37 4.06 -10.53; Cu 2.46 -1.58 11.18; Cu -1.02 -2.76 11.19; Cu -1.02 2.89 11.19; Cu 1.24 -4.98 -10.53; Cu 3.45 0.72 11.19; Cu -3.19 -1.58 11.18; Cu -4.37 1.90 11.18; Cu 0.68 -1.04 -12.34; Cu -0.44 1.27 -12.34; Cu -2.71 0.11 -12.27; Cu -1.55 -2.16 -12.34; Cu 2.95 0.11 -12.28; Cu -5.52 -0.43 11.41; Cu 1.79 2.38 -12.34; Cu 1.79 -3.27 -12.34; Cu 4.10 -2.16 -12.34; Cu 0.68 4.61 -12.34; Cu 0.63 1.26 13.34; Cu -1.54 0.09 13.34; Cu 5.22 1.27 -12.34; Cu 1.81 -0.91 13.34; Cu -0.36 -2.09 13.34; Cu -2.69 2.41 13.12; Cu -2.69 -3.24 13.12; Cu -0.36 3.57 13.34; Cu -3.84 -0.91 13.34; Cu -5.02 1.26 13.34; Cu -1.54 -5.57 13.34"}, "run_times": ["relaxations with the learned potential PET-MAD, which propose the guest's sites, 4 runs (108 to 150 atoms): 140 to 1,192 s each on 16 vCPUs (AMD EPYC, Intel Xeon).", "r²SCAN relaxation, 5 runs (108 to 109 atoms): 110 to 409 s each on 8 vCPUs (AMD EPYC).", "r²SCAN single point, with a search for lower electronic states, in the DFT code, 14 runs (108 to 151 atoms): 37 to 94 s each on one H100.", "r²SCAN single point, with a search for lower electronic states, in the DFT code (109 atoms): 39 s on one H200.", "PBEsol stresses of the perfect crystal, for its lattice, in the DFT code (1 atoms): 4 s on 16 vCPUs (AMD EPYC).", "PBEsol single point, with a search for lower electronic states, in the DFT code, 7 runs (108 to 151 atoms): 25 to 41 s each on one H100.", "RPBE stresses of the perfect crystal, for its lattice, in the DFT code (1 atoms): 5 s on 16 vCPUs (AMD EPYC).", "RPBE single point, with a search for lower electronic states, in the DFT code, 7 runs (108 to 151 atoms): 25 to 45 s each on one H100.", "r²SCAN relaxation, 17 runs (150 to 151 atoms): 209 to 418 s each on 16 vCPUs (AMD EPYC, AMD EPYC 9755, Intel Xeon).", "r²SCAN single point, with a search for lower electronic states, in the DFT code (150 atoms): 1,726 s on 16 vCPUs (Intel Xeon 6975P-C).", "r²SCAN relaxation, 12 runs (150 to 151 atoms): 12 to 25 s each on one H100."]}